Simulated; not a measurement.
{"formula": "LuCu6O8Br", "space_group": "Fm-3m", "property": "plasma frequency and Fermi velocity", "method": {"name": "r²SCAN", "program": "The DFT code and BoltzTraP2 26.3.1", "known_error": "In our tests on 28 metals, its plasma frequencies missed the measured ones by 13% in the median and were mostly too high, most of all in the magnets Fe and FeSn, at 1.7 and 2.6 times the measured."}, "notes": ["BoltzTraP2 interpolated the bands from 428 irreducible k-points. The sums over the Fermi surface are at 300 K, without spin–orbit coupling, averaged over magnetic domains. The plasma frequency is Drude's, unscreened. All electrons are taken to have one mean free path λ, which isn't calculated. Correlations that make electrons heavier are left out.", "These are the figures of the magnetic order that is given, and can change much with that order.", "The remaining notes are on the crystal's structure and ground state.", "Without a U, r²SCAN can turn an insulating oxide or halide with moments into a metal.", "r²SCAN can give a metal moments that are too large, or that the real one lacks, and can choose the wrong order."], "caution": "The crystal's structure or ground state is in some doubt; see the notes after the results.", "structure": {"cell": {"a": 9.16}, "sites": [["Lu", "4a", 0, 0, 0], ["Cu", "24d", 0, 0.25, 0.25], ["Br", "4b", 0.5, 0.5, 0.5], ["O", "32f", 0.1434, 0.1434, 0.1434]], "relaxed_in": "r²SCAN", "starting_structure": "a guess, made by putting other elements into another crystal's structure, and relaxing or resizing it with learned potentials"}, "values": {"plasma_frequency_eV": 1.28, "rms_fermi_velocity_1e5_m_per_s": 2.52, "resistivity_times_mean_free_path_1e-16_ohm_m2": 78.1, "spin_polarisation_of_current_percent": 100}, "ground_state": {"method": "r²SCAN", "program": "dft", "energy_above_hull_meV_per_atom": 0, "magnetic_order": "ferrimagnetic"}, "notes_on_the_results": {"notes": ["The mean plasma frequency is 1.28 eV for the majority spin and 0.03 eV for the minority spin, which add in squares. In these sums the two spins have 0.12 and 0.00 states per eV and atom. With one relaxation time, the current's spin polarisation is 100%, in favour of the majority spin.", "The remaining notes are on the crystal's structure and ground state.", "In its magnetic order, a distortion strains the crystal by up to 0.3% and shifts atoms by up to 0.03 Å, which is averaged out in the structure that is given."]}, "run_times": {"this_property": ["r²SCAN single point with band energies, 5 runs (16 atoms, 8×8×8 k-mesh, spin-polarised): from 30 s (bands at 171 k-points) to 91 s (bands at 428 k-points) on 16 vCPUs (Intel Xeon), summing to 4.8 min.", "BoltzTraP2, band interpolation and Boltzmann transport, 3 runs (16 atoms, 8 bands): from 4 s (64 irreducible k-points) to 4 s (428 irreducible k-points) on 4 vCPUs (Intel Xeon), summing to 12 s.", "Together these used 77 vCPU-minutes."]}}